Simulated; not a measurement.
{"series": "Paramagnetic C on a site of O, at the charge +3, with S = 1/2", "what_changes": "the host or the site, and with them perhaps the atom that holds the spin", "about": "These values are gathered from the members' own records, and the series may have further members that aren't given here. A pair of members is compared in the methods that have both. The methods disagree on it if two put it in opposite orders, each by more than any stated margin, and it's otherwise too close to tell if one is within that margin. Signs are counted likewise. A percentage is null where the mean size is within the margin. Agreement between methods doesn't show that they're right.", "quantities": [{"quantity": "the isotropic hyperfine coupling of ¹³C, in MHz", "methods_and_checks": ["These are calculated by DFT in VASP, in HSE06, a dielectric-dependent PBE0, r²SCAN and PBEsol, all at HSE06's static structure, with no spin–orbit coupling. Even in the hybrids, a small isotropic part can be off by tens of per cent or more for that reason, as each record's tests on radicals show. Each cell has one k-point. For the same spin density a coupling goes as 1/S. Against measured couplings, HSE06's median error in size was 7% for nuclei other than transition-metal guests' own, which passed our check, and 39% for those, which missed it: d³ and d⁵ ions were too small, and the d⁷ and d⁸ ions of Co, Ni and Cu too large."], "members": [{"member": "C_O(+3) in Hf₀.₅Zr₀.₅O₂ in hafnia's polar orthorhombic form, with Hf and Zr in alternate (001) planes", "note": "on site 4 of O's 4 kinds (2 Hf and 2 Zr at a mean 2.19 Å in the crystal); a small coupling of Zr is rough", "HSE06": 71.5, "DD-PBE0": 67.4}, {"member": "C_O(+3) in bixbyite In₂O₃", "note": "never the lowest charge", "HSE06": 65.7, "DD-PBE0": 64.2}, {"member": "C_O(+3) in monoclinic HfO₂", "note": "on site 2 of O's 2 kinds (3 Hf at a mean 2.08 Å in the crystal)", "HSE06": 93.6, "DD-PBE0": 90.8}, {"member": "C_O(+3) in monoclinic ZrO₂", "note": "on site 2 of O's 2 kinds (3 Zr at a mean 2.09 Å in the crystal); a small coupling of Zr is rough", "HSE06": 88.8, "DD-PBE0": 84.9, "PBEsol": 69.4}, {"member": "C_O(+3) in polar orthorhombic HfO₂", "note": "on site 2 of O's 2 kinds (4 Hf at a mean 2.18 Å in the crystal); its own record has a further note", "HSE06": 81.1, "DD-PBE0": 77.3}, {"member": "C_O(+3) in rock-salt MgO", "note": "never the lowest charge", "HSE06": 115.0, "DD-PBE0": 128.0}, {"member": "C_O(+3) in rutile SnO₂", "note": "never the lowest charge; perhaps not the lowest state", "HSE06": 101.0, "DD-PBE0": 101.0, "r²SCAN": 146.0, "PBEsol": 72.3}, {"member": "C_O(+3) in α-Al₂O₃", "HSE06": 117.0, "PBEsol": 93.0}, {"member": "C_O(+3) in β-Ga₂O₃", "note": "on site 1 of O's 3 kinds (3 Ga at a mean 1.91 Å in the crystal); never the lowest charge", "DD-PBE0": 127.0, "PBEsol": 84.6}]}, {"quantity": "the net spin in the space that is nearer to the guest than to any other atom, in electrons", "methods_and_checks": ["These are calculated by DFT in VASP, in HSE06, a dielectric-dependent PBE0, r²SCAN and PBEsol, all at HSE06's static structure, with no spin–orbit coupling. Even in the hybrids, a small isotropic part can be off by tens of per cent or more for that reason, as each record's tests on radicals show. Each cell has one k-point. For the same spin density a coupling goes as 1/S. Against measured couplings, HSE06's median error in size was 7% for nuclei other than transition-metal guests' own, which passed our check, and 39% for those, which missed it: d³ and d⁵ ions were too small, and the d⁷ and d⁸ ions of Co, Ni and Cu too large."], "members": [{"member": "C_O(+3) in Hf₀.₅Zr₀.₅O₂ in hafnia's polar orthorhombic form, with Hf and Zr in alternate (001) planes", "note": "on site 4 of O's 4 kinds (2 Hf and 2 Zr at a mean 2.19 Å in the crystal); a small coupling of Zr is rough", "HSE06": 0.562, "DD-PBE0": 0.555, "r²SCAN": 0.558, "PBEsol": 0.505}, {"member": "C_O(+3) in bixbyite In₂O₃", "note": "never the lowest charge", "HSE06": 0.5, "DD-PBE0": 0.497, "r²SCAN": 0.497, "PBEsol": 0.348}, {"member": "C_O(+3) in monoclinic HfO₂", "note": "on site 2 of O's 2 kinds (3 Hf at a mean 2.08 Å in the crystal)", "HSE06": 0.546, "DD-PBE0": 0.542, "r²SCAN": 0.542, "PBEsol": 0.49}, {"member": "C_O(+3) in monoclinic ZrO₂", "note": "on site 2 of O's 2 kinds (3 Zr at a mean 2.09 Å in the crystal); a small coupling of Zr is rough", "HSE06": 0.516, "DD-PBE0": 0.509, "r²SCAN": 0.511, "PBEsol": 0.456}, {"member": "C_O(+3) in polar orthorhombic HfO₂", "note": "on site 2 of O's 2 kinds (4 Hf at a mean 2.18 Å in the crystal); its own record has a further note", "HSE06": 0.578, "DD-PBE0": 0.573, "r²SCAN": 0.575, "PBEsol": 0.523}, {"member": "C_O(+3) in rock-salt MgO", "note": "never the lowest charge", "HSE06": 0.619, "DD-PBE0": 0.632, "r²SCAN": 0.62, "PBEsol": 0.573}, {"member": "C_O(+3) in rutile SnO₂", "note": "never the lowest charge; perhaps not the lowest state", "HSE06": 0.491, "DD-PBE0": 0.49, "r²SCAN": 0.486, "PBEsol": 0.409}, {"member": "C_O(+3) in α-Al₂O₃", "HSE06": 0.616, "DD-PBE0": 0.627, "r²SCAN": 0.615, "PBEsol": 0.566}, {"member": "C_O(+3) in β-Ga₂O₃", "note": "on site 1 of O's 3 kinds (3 Ga at a mean 1.91 Å in the crystal); never the lowest charge", "HSE06": 0.648, "DD-PBE0": 0.652, "r²SCAN": 0.65, "PBEsol": 0.572}], "agreement": {"margin": 0.02, "all methods": {"on_each_member's_sign": {"agree": 9, "disagree": 0}, "on_each_pair's_order": {"agree": 28, "disagree": 0, "too_close_to_tell": 8}}, "DD-PBE0 against HSE06": {"on_each_member's_sign": {"agree": 9, "disagree": 0}, "on_each_pair's_order": {"agree": 29, "disagree": 0, "too_close_to_tell": 7}, "mean_difference": 0.000111, "mean_absolute_difference_as_percent_of_the_mean_size": 1.1, "mean_absolute_difference_in_changes_between_members_as_percent_of_their_mean_size": 12.7}, "r²SCAN against HSE06": {"on_each_member's_sign": {"agree": 9, "disagree": 0}, "on_each_pair's_order": {"agree": 31, "disagree": 0, "too_close_to_tell": 5}, "mean_difference": -0.00244, "mean_absolute_difference_as_percent_of_the_mean_size": 0.6, "mean_absolute_difference_in_changes_between_members_as_percent_of_their_mean_size": 4.4}, "PBEsol against HSE06": {"on_each_member's_sign": {"agree": 9, "disagree": 0}, "on_each_pair's_order": {"agree": 29, "disagree": 0, "too_close_to_tell": 7}, "mean_difference": -0.0704, "mean_absolute_difference_as_percent_of_the_mean_size": 12.5, "mean_absolute_difference_in_changes_between_members_as_percent_of_their_mean_size": 46.5}}}]}